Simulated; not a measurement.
{"formula": "CsAuI6", "space_group": "P-1", "property": "Bader charges", "method": {"name": "r²SCAN+rVV10, with Bader's analysis of the density", "program": "our DFT code", "known_error": "In our tests on over 100 crystals, our DFT code's and VASP's mean charges of an element differed by 0.01 e in the median, and by about 0.3 e at most, in perchlorates, where our DFT code's match a calculation with all the electrons."}, "notes": ["Sites are numbered by element in the order of the structure's list, and are given only where an element's atoms differ by 0.05 e or more.", "A Bader charge is not an oxidation state: in a salt it's usually smaller, and in an alloy it also counts how the atoms share the space.", "Our own script averages the atoms' charges, and gives any maximum of the density on a bond between two like atoms of a non-metal or metalloid to those atoms.", "The values leave out spin–orbit coupling."], "caution": "The crystal's structure or ground state is in some doubt; see the notes after the results.", "values": {"mean_charges_e": {"Cs": 0.83, "Au": 0.12, "I": -0.16}, "charges_of_unlike_sites_e": {"I1": -0.09, "I2": -0.14, "I3": -0.24}, "mean_basin_volumes_Å3": {"Cs": 38.5, "Au": 24.7, "I": 44.9}}, "structure": {"cell": {"a": 6.398, "b": 7.559, "c": 7.422, "alpha": 98.36, "beta": 101.38, "gamma": 104.61}, "sites": [["Cs", "1a", 0, 0, 0], ["Au", "1f", 0.5, 0, 0.5], ["I", "2i", 0.212, 0.5675, 0.1242], ["I", "2i", 0.2747, 0.2339, 0.5982], ["I", "2i", 0.3698, 0.7921, 0.7393]], "relaxed_in": "r²SCAN+rVV10", "starting_structure": "a guess, made by putting other elements into another crystal's structure, and relaxing or resizing it with learned potentials"}, "ground_state": {"method": "r²SCAN+rVV10", "program": "our DFT code", "energy_above_hull_meV_per_atom": 11, "magnetic_order": "none"}, "notes_on_the_results": {"notes": ["The remaining notes are on the crystal's structure and ground state.", "The crystal's relaxation moved far from the starting structure.", "In our tests on compounds of Rh, Ir, Pd, Pt or Au with oxygen or a halogen, so narrow a gap in r²SCAN+rVV10 was typically 45 to 65% narrower than HSE06's, which may itself be too wide."]}, "run_times": {"this_property": ["Our DFT code, r²SCAN+rVV10 single point with Bader charges (8 atoms, 120 k-points): 18 s on 16 vCPUs (Intel Xeon)."]}}